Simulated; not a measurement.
{"series": "Wet etching by F⁻ with NH₄⁺, with 3 further water molecules: Si–NH₂, with NH₂ or NHSiH₃ on the centre", "what_changes": "the number of NHSiH₃ groups on the centre", "about": "These values are gathered from the members' own records, and the series may have further members that aren't given here. A pair of members is compared in the methods that have both. The methods disagree on it if two put it in opposite orders, each by more than any stated margin, and it's otherwise too close to tell if one is within that margin. Signs are counted likewise. A percentage is null where the mean size is within the margin. Agreement between methods doesn't show that they're right.", "quantities": [{"quantity": "the free-energy barrier at 25 °C, in kJ/mol, as the largest rise from the separate reactants, their complex or an intermediate", "methods_and_checks": ["Each cluster is a free molecule, whose name gives the bond that breaks after a dash, or as atoms 1 and 2 of its SMILES, and one step's rate isn't a film's etch rate. The functionals' values are def2-TZVPD single points by PySCF 2.15.1, in SMD water unless another continuum is named, on B3LYP-D4's structures, which a learned potential proposed, and with B3LYP-D4's vibrations. Any CCSD(T) is Psi4 1.11's DLPNO, with MP2's correction to the basis limit and ωB97M-V's solvation. The separate reactants are the cluster alone, and the etchant with its waters, each at 1 mol/L but for water, which is pure. Every method's barrier is along the path whose top is the lowest found by ωB97M-V, though it may start from a minimum beside that path, and every method's highest free energy is on that same path, which needn't be the lowest by the other methods. These calculations missed their check against measurements. ωB97M-V's barriers are 13 kJ/mol (17%) off on average for molecules in water, and order 49 of 53 clearly different pairs rightly, but its differences are about as far off as the measured ones are large. Against films' etch rates it's 27 kJ/mol (30%) off for Si, Ge and their compounds, and 44 (54%) too low for metals' oxides. It orders only 24 of 35 clear pairs of films rightly, and wrongly makes nitride faster than silica in dilute HF, and Ge slower than Si in H₂O₂.", "The etchant's parts start together, and the cost of bringing them together from a dilute bath is left out."], "members": [{"member": "Si(NH₂)₃–NH₂", "note": "Associative. Its zero leaves out the coming together of F⁻ and NH₄⁺ from a dilute bath, whose free energy is −6 kJ/mol by ωB97M-V at 1 mol/L, from three waters round each.", "ωB97M-V": 50.3, "PBE0-D3(BJ)": 50.6, "r²SCAN-D4": 47.4, "LC-ωPBE-D3(BJ)": 54.4, "CCSD(T)": 55.7, "ωB97M-V in C-PCM": 52.2}, {"member": "Si(NHSiH₃)(NH₂)₂–NH₂", "note": "Associative. Its zero leaves out the coming together of F⁻ and NH₄⁺ from a dilute bath, whose free energy is −6 kJ/mol by ωB97M-V at 1 mol/L, from three waters round each.", "ωB97M-V": 48.0, "PBE0-D3(BJ)": 52.5, "r²SCAN-D4": 46.7, "LC-ωPBE-D3(BJ)": 54.6, "ωB97M-V in C-PCM": 48.9}, {"member": "Si(NHSiH₃)₂(NH₂)–NH₂", "note": "Associative. Its zero leaves out the coming together of F⁻ and NH₄⁺ from a dilute bath, whose free energy is −6 kJ/mol by ωB97M-V at 1 mol/L, from three waters round each.", "ωB97M-V": 54.1, "PBE0-D3(BJ)": 55.3, "r²SCAN-D4": 52.2, "LC-ωPBE-D3(BJ)": 58.1, "ωB97M-V in C-PCM": 58.8}, {"member": "Si(NHSiH₃)₃–NH₂", "note": "Associative. Its zero leaves out the coming together of F⁻ and NH₄⁺ from a dilute bath, whose free energy is −6 kJ/mol by ωB97M-V at 1 mol/L, from three waters round each.", "ωB97M-V": 57.0, "PBE0-D3(BJ)": 58.6, "r²SCAN-D4": 55.9, "LC-ωPBE-D3(BJ)": 61.3, "ωB97M-V in C-PCM": 59.0}], "agreement": {"margin": 4.0, "all methods": {"on_each_member's_sign": {"agree": 4, "disagree": 0}, "on_each_pair's_order": {"agree": 2, "disagree": 0, "too_close_to_tell": 4}}, "PBE0-D3(BJ) against ωB97M-V": {"on_each_member's_sign": {"agree": 4, "disagree": 0}, "on_each_pair's_order": {"agree": 2, "disagree": 0, "too_close_to_tell": 4}, "mean_difference": 1.9, "mean_absolute_difference_as_percent_of_the_mean_size": 3.6, "mean_absolute_difference_in_changes_between_members_as_percent_of_their_mean_size": 42.2}, "r²SCAN-D4 against ωB97M-V": {"on_each_member's_sign": {"agree": 4, "disagree": 0}, "on_each_pair's_order": {"agree": 3, "disagree": 0, "too_close_to_tell": 3}, "mean_difference": -1.8, "mean_absolute_difference_as_percent_of_the_mean_size": 3.4, "mean_absolute_difference_in_changes_between_members_as_percent_of_their_mean_size": 19.5}, "LC-ωPBE-D3(BJ) against ωB97M-V": {"on_each_member's_sign": {"agree": 4, "disagree": 0}, "on_each_pair's_order": {"agree": 2, "disagree": 0, "too_close_to_tell": 4}, "mean_difference": 4.75, "mean_absolute_difference_as_percent_of_the_mean_size": 9.1, "mean_absolute_difference_in_changes_between_members_as_percent_of_their_mean_size": 26.0}, "ωB97M-V in C-PCM against ωB97M-V": {"on_each_member's_sign": {"agree": 4, "disagree": 0}, "on_each_pair's_order": {"agree": 3, "disagree": 0, "too_close_to_tell": 3}, "mean_difference": 2.38, "mean_absolute_difference_as_percent_of_the_mean_size": 4.5, "mean_absolute_difference_in_changes_between_members_as_percent_of_their_mean_size": 37.3}}}, {"quantity": "the path's highest free energy above the separate reactants at 25 °C, in kJ/mol", "methods_and_checks": ["Each cluster is a free molecule, whose name gives the bond that breaks after a dash, or as atoms 1 and 2 of its SMILES, and one step's rate isn't a film's etch rate. The functionals' values are def2-TZVPD single points by PySCF 2.15.1, in SMD water unless another continuum is named, on B3LYP-D4's structures, which a learned potential proposed, and with B3LYP-D4's vibrations. Any CCSD(T) is Psi4 1.11's DLPNO, with MP2's correction to the basis limit and ωB97M-V's solvation. The separate reactants are the cluster alone, and the etchant with its waters, each at 1 mol/L but for water, which is pure. Every method's barrier is along the path whose top is the lowest found by ωB97M-V, though it may start from a minimum beside that path, and every method's highest free energy is on that same path, which needn't be the lowest by the other methods. These calculations missed their check against measurements. ωB97M-V's barriers are 13 kJ/mol (17%) off on average for molecules in water, and order 49 of 53 clearly different pairs rightly, but its differences are about as far off as the measured ones are large. Against films' etch rates it's 27 kJ/mol (30%) off for Si, Ge and their compounds, and 44 (54%) too low for metals' oxides. It orders only 24 of 35 clear pairs of films rightly, and wrongly makes nitride faster than silica in dilute HF, and Ge slower than Si in H₂O₂.", "The etchant's parts start together, and the cost of bringing them together from a dilute bath is left out."], "members": [{"member": "Si(NH₂)₃–NH₂", "ωB97M-V": 50.3, "PBE0-D3(BJ)": 50.6, "r²SCAN-D4": 47.4, "LC-ωPBE-D3(BJ)": 54.4, "CCSD(T)": 55.7, "ωB97M-V in C-PCM": 52.2}, {"member": "Si(NHSiH₃)(NH₂)₂–NH₂", "ωB97M-V": 48.0, "PBE0-D3(BJ)": 52.5, "r²SCAN-D4": 46.7, "LC-ωPBE-D3(BJ)": 54.6, "ωB97M-V in C-PCM": 48.9}, {"member": "Si(NHSiH₃)₂(NH₂)–NH₂", "ωB97M-V": 54.1, "PBE0-D3(BJ)": 55.3, "r²SCAN-D4": 52.2, "LC-ωPBE-D3(BJ)": 58.1, "ωB97M-V in C-PCM": 58.8}, {"member": "Si(NHSiH₃)₃–NH₂", "ωB97M-V": 57.0, "PBE0-D3(BJ)": 58.6, "r²SCAN-D4": 55.9, "LC-ωPBE-D3(BJ)": 61.3, "ωB97M-V in C-PCM": 59.0}], "agreement": {"margin": 4.0, "all methods": {"on_each_member's_sign": {"agree": 4, "disagree": 0}, "on_each_pair's_order": {"agree": 2, "disagree": 0, "too_close_to_tell": 4}}, "PBE0-D3(BJ) against ωB97M-V": {"on_each_member's_sign": {"agree": 4, "disagree": 0}, "on_each_pair's_order": {"agree": 2, "disagree": 0, "too_close_to_tell": 4}, "mean_difference": 1.9, "mean_absolute_difference_as_percent_of_the_mean_size": 3.6, "mean_absolute_difference_in_changes_between_members_as_percent_of_their_mean_size": 42.2}, "r²SCAN-D4 against ωB97M-V": {"on_each_member's_sign": {"agree": 4, "disagree": 0}, "on_each_pair's_order": {"agree": 3, "disagree": 0, "too_close_to_tell": 3}, "mean_difference": -1.8, "mean_absolute_difference_as_percent_of_the_mean_size": 3.4, "mean_absolute_difference_in_changes_between_members_as_percent_of_their_mean_size": 19.5}, "LC-ωPBE-D3(BJ) against ωB97M-V": {"on_each_member's_sign": {"agree": 4, "disagree": 0}, "on_each_pair's_order": {"agree": 2, "disagree": 0, "too_close_to_tell": 4}, "mean_difference": 4.75, "mean_absolute_difference_as_percent_of_the_mean_size": 9.1, "mean_absolute_difference_in_changes_between_members_as_percent_of_their_mean_size": 26.0}, "ωB97M-V in C-PCM against ωB97M-V": {"on_each_member's_sign": {"agree": 4, "disagree": 0}, "on_each_pair's_order": {"agree": 3, "disagree": 0, "too_close_to_tell": 3}, "mean_difference": 2.38, "mean_absolute_difference_as_percent_of_the_mean_size": 4.5, "mean_absolute_difference_in_changes_between_members_as_percent_of_their_mean_size": 37.3}}}]}